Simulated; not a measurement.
{"formula": "Na5EuTaP4", "space_group": "Cc", "property": "magnetic ground state among collinear orders", "method": {"name": "r²SCAN", "program": "dft", "known_error": "On compounds whose moments are Eu's in our tests, it told rightly whether a magnet has a net moment or is an antiferromagnet in 40 of 65, gave a net moment to 25 of the 51 antiferromagnets, and gave moments to all 6 that have no magnetic order. Its competing phases and elements may have used any of our builds. Put on one zero, their energies agreed within 0.13 meV per atom in nine of ten, but about one magnetic run in fifty ended in another state."}, "notes": ["The moments are spins alone, and a site's is that within a sphere whose radius is about 0.4 of its atom's shortest bond.", "The values with spin–orbit coupling rest on a further run, with no atom moved and the spins started along c. All the others leave it out.", "r²SCAN can make the volume of a compound of divalent Eu 5% too small.", "r²SCAN puts europium's filled 4f states too high, so the real gap may be much wider than r²SCAN's.", "The ground state's two gaps alone don't show whether spin–orbit coupling has inverted the bands.", "With spin–orbit coupling a gap in r²SCAN is usually too narrow, unless the bands are inverted, so it needn't be nearer the real one than the gap without."], "caution": "Some of these results are doubtful; see the notes after them.", "structure": {"cell": {"a": 9.246, "b": 16.066, "c": 7.271, "beta": 90.98}, "sites": [["Na", "4a", 0, 0.0338, 0], ["Na", "4a", 0.0109, 0.3609, 0.3352], ["Na", "4a", 0.2276, 0.4308, 0.8087], ["Na", "4a", 0.2881, 0.0704, 0.3474], ["Na", "4a", 0.3023, 0.2669, 0.4995], ["Eu", "4a", 0.2086, 0.2357, 0.0064], ["Ta", "4a", 0.0075, 0.165, 0.6107], ["P", "4a", 0.0024, 0.3064, 0.7203], ["P", "4a", 0.0077, 0.1708, 0.2826], ["P", "4a", 0.2174, 0.0975, 0.7303], ["P", "4a", 0.2901, 0.4023, 0.2017]], "relaxed_in": "r²SCAN", "starting_structure": "a guess, made by putting other elements into another crystal's structure, and relaxing or resizing it with learned potentials"}, "values": {"magnetic_order": "ferromagnetic", "kind_of_order_is_decided_in_this_method": false, "net_moment_μB_per_formula_unit": 7.0, "magnetisation_T": 0.3, "site_moments_μB": {"Eu": 6.79, "Ta": 0.04}, "with_spin_orbit": {"sizes_of_spin_moments_μB": {"Eu": 6.75}, "net_spin_moment_μB_per_formula_unit": 6.98}, "without_it_on_the_same_k_points": {"sizes_of_spin_moments_μB": {"Eu": 6.79}, "net_spin_moment_μB_per_formula_unit": 7.0}, "list_of_orders": [{"order": "parallel spins", "energy_meV_per_magnetic_atom": 0}, {"order": "spins opposed in none of the Eu–Eu pairs at 5.85 Å, none at 5.95 Å and all at 8.40 Å", "energy_meV_per_magnetic_atom": 0.3}, {"order": "spins opposed in half of the Eu–Eu pairs at 5.85 Å, half at 5.95 Å and none at 8.40 Å", "energy_meV_per_magnetic_atom": 1.8}, {"order": "spins opposed in half of the Eu–Eu pairs at 5.85 Å, half at 5.95 Å and all at 8.40 Å", "energy_meV_per_magnetic_atom": 1.9}, {"order": "spins opposed in all of the Eu–Eu pairs at 5.85 Å, none at 5.95 Å and half at 8.40 Å", "energy_meV_per_magnetic_atom": 3.0}]}, "ground_state": {"method": "r²SCAN", "program": "dft", "energy_above_hull_meV_per_atom": 0}, "notes_on_the_results": {"notes": ["By their coarse meshes of k-points, the list's energies can be several meV off.", "The magnetic order is undecided, since the lowest states are too close to rank with confidence. One of them has opposed spins and no net moment, and the values are for another.", "This is the lowest state found from ten collinear starts. The list's distances and energies, per Eu, are from rougher runs with fewer k-points, on the structure relaxed from parallel spins. With the full k-points, and relaxed only where that promised a gain, the best other state lies 0.3 meV per Eu higher. The gap depends on the order: in r²SCAN and on the same k-points, another state, with opposed spins and no net moment, has a gap that is 0.06 eV wider. In the rougher runs, an opposed order at +3.1 meV per Eu has a gap in r²SCAN that is 0.12 eV wider than parallel spins'. The list leaves out further states, from +2.4 up."]}}